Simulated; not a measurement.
{"property": "segregation of a dopant, solute or vacancy to a planar fault", "host": "CdTe", "host_structure": "zinc-blende", "fault": "coherent twin boundary on (1 1 1)", "guest": "Co on a site of Cd, neutral", "series": ["Guests on sites of Cd at the coherent twin boundary on (1 1 1) in zinc-blende CdTe"], "definition": "A segregation energy is that of the cell with the guest at a site, less that with it at the reference, 9.0 Å from the fault's middle. A negative one means that the fault binds the guest. The twin is a rotated one, which keeps the crystal's polarity. The record is for this charge alone, which needn't be the stable one.", "method": "r²SCAN, with plane waves and PAW, in a fixed periodic cell of 240 sites, in which the faults lie 19 Å apart and the guest 16.1 Å from its images. The learned potential PET-MAD, which knows no charge, relaxed 20 starts, with the guest or its neighbours pushed off each site. r²SCAN relaxed every atom, from each ideal site, shaken and without symmetry. The plane waves faded out smoothly about a cutoff of 510 eV, with Gaussian smearing of 0.01 eV, and energies are taken to zero width. The k-mesh was 2×2×1, shifted off Γ. The DFT code's search for lower electronic states ran on each final structure, and included magnetic ones. HSE06 and PBEsol repeated the main sites as single points on r²SCAN's structures, at 390 and 390 eV. The structures were scaled by 0.990 for PBEsol, which brings the pure host to that functional's own volume. There is no spin–orbit coupling, and no vibration or temperature. Neighbours are listed out to 3.46 Å, or to 1.22 times the nearest one's distance if that is more.", "known_errors": "No segregation energy has been checked against a measurement. Wider or longer cells moved ten guests' energies by 0.003 eV (3%) on average, and at most by 0.019. A search with about three times the starts, and harder shakes, changed one of 32 cases drawn at random by over 0.01 eV: an interstitial H, by 0.08. None of those guests had a lone pair.", "segregation_energy_on_the_site_nearest_the_fault's_middle_eV": {"r2SCAN": 0.019, "HSE06": 0.013, "PBEsol": 0.026}, "agreement": "The methods agree on the sign. They span 0.013, or 67% of their mean size.", "lowest_site_near_the_fault": {"height_ang": -5.21, "segregation_energy_eV": {"r2SCAN": 0.001, "HSE06": 0.0, "PBEsol": 0.002}}, "sites": [{"height_ang": -1.42, "segregation_energy_eV": {"r2SCAN": 0.019, "HSE06": 0.013, "PBEsol": 0.026}, "r2SCAN": {"without_the_guest": {"stacking": "hexagonal", "neighbours_ang": "4 Te at 2.842", "bader_charge_e": 0.62}, "neighbours_ang": "3 Te at 2.636, 1 Te at 2.644", "move_off_the_site_ang": 0.01, "bader_charge_e": 0.64, "moment_muB": 2.44, "gap_on_a_mesh_that_misses_the_band_edges_eV": 1.39}}, {"height_ang": 2.37, "segregation_energy_eV": {"r2SCAN": 0.005, "HSE06": 0.001, "PBEsol": 0.006}, "r2SCAN": {"without_the_guest": {"stacking": "cubic", "neighbours_ang": "4 Te at 2.840", "bader_charge_e": 0.62}, "neighbours_ang": "4 Te at 2.635", "move_off_the_site_ang": 0.0, "bader_charge_e": 0.64, "moment_muB": 2.44, "gap_on_a_mesh_that_misses_the_band_edges_eV": 1.39}}, {"height_ang": -5.21, "segregation_energy_eV": {"r2SCAN": 0.001, "HSE06": 0.0, "PBEsol": 0.002}, "r2SCAN": {"without_the_guest": {"stacking": "cubic", "neighbours_ang": "4 Te at 2.840", "bader_charge_e": 0.62}, "neighbours_ang": "4 Te at 2.635", "move_off_the_site_ang": 0.0, "bader_charge_e": 0.64, "moment_muB": 2.44, "gap_on_a_mesh_that_misses_the_band_edges_eV": 1.39}}, {"height_ang": 6.16, "segregation_energy_eV": {"r2SCAN": 0.0}, "r2SCAN": {"without_the_guest": {"stacking": "cubic", "neighbours_ang": "4 Te at 2.840", "bader_charge_e": 0.62}, "neighbours_ang": "4 Te at 2.634", "move_off_the_site_ang": 0.0, "bader_charge_e": 0.64, "moment_muB": 2.43, "gap_on_a_mesh_that_misses_the_band_edges_eV": 1.39}}, {"height_ang": -9.0, "role": "the reference", "stands_at_eV": 0.0, "r2SCAN": {"without_the_guest": {"stacking": "cubic", "neighbours_ang": "4 Te at 2.840", "bader_charge_e": 0.62}, "neighbours_ang": "4 Te at 2.634", "move_off_the_site_ang": 0.0, "bader_charge_e": 0.64, "moment_muB": 2.43, "gap_on_a_mesh_that_misses_the_band_edges_eV": 1.39}}], "change_in_the_fault's_energy_for_each_percent_of_those_sites_mJ_per_m2": {"about": "It's an estimate for dilute guests spread at random, with no segregation. One part sums the energies on the 3 atomic planes of Cd nearest the fault, and is uncertain by about 0.1, from the reference alone. The other is from the fault's own stress, as each per cent changes the lattice by −0.09%, taken as alike along all axes.", "r2SCAN": 0.1, "its_parts": {"from_the_sites": 0.2, "from_the_lattice": -0.1}}, "relaxation_volume_at_the_reference_from_the_cell's_pressure_r2SCAN_ang3": -19.1, "clean_fault_r2SCAN": {"energy_mJ_per_m2": 4.6, "expansion_along_the_normal_ang": 0.01, "volume_for_each_site_ang3": 35.27}, "perfect_crystal_r2SCAN": {"space_group": "F-43m (216)", "unstrained_cell_to_which_the_indices_refer": {"a_ang": 6.558, "b_ang": 6.558, "c_ang": 6.558, "alpha": 90.0, "beta": 90.0, "gamma": 90.0}, "bulk_modulus_at_fixed_shape_and_sites_GPa": 40, "unstrained_gap_eV": 1.17}, "structures_r2SCAN": {"about": "The atoms are those nearest the guest, in Å from it, with z along the fault's normal.", "cell_ang": [[13.911, -8.031, 0.0], [0.0, 16.063, 0.0], [0.0, 0.0, 37.88]], "at_a_height_of_-1.42_ang": ["Co 0.000 0.000 0.000", "Te 2.154 1.243 -0.872", "Te 0.000 -2.487 -0.872", "Te -2.154 1.243 -0.872", "Te -0.001 0.000 2.644", "Cd 2.288 1.321 -3.722", "Cd 0.000 -2.643 -3.721", "Cd -2.289 1.320 -3.721", "Cd 2.284 3.963 0.003", "Cd 4.574 -0.003 0.004", "Cd 2.290 -3.960 0.003", "Cd -2.290 -3.961 0.004", "Cd -4.575 -0.004 0.002", "Cd -2.285 3.963 0.003", "Cd 2.280 1.317 3.746", "Cd 0.000 -2.633 3.746", "Cd -2.282 1.317 3.746"], "at_the_reference": ["Co 0.000 0.000 0.000", "Te 0.000 0.001 2.632", "Te 2.153 1.243 -0.874", "Te 0.000 -2.486 -0.874", "Te -2.153 1.243 -0.875", "Cd 2.286 1.320 -3.724", "Cd 2.282 -1.317 3.728", "Cd -2.283 -1.317 3.728", "Cd -0.001 -2.641 -3.724", "Cd 0.000 2.636 3.728", "Cd -2.288 1.320 -3.724", "Cd 2.290 3.961 -0.005", "Cd 4.575 0.001 -0.006", "Cd -2.286 -3.964 -0.005", "Cd 2.286 -3.964 -0.006", "Cd -4.576 0.001 -0.007", "Cd -2.290 3.961 -0.007"]}, "run_times": ["r²SCAN relaxation of the perfect crystal, in the DFT code (2 atoms): 9 s on 8 vCPUs (AMD EPYC).", "r²SCAN relaxation of a fault, with single points of it and of the perfect crystal, in the DFT code (20 atoms): 92 s on 16 vCPUs (AMD EPYC).", "a search of a guest's sites and forms on the learned potential PET-MAD (240 atoms): 129 s on 16 vCPUs (AMD EPYC).", "r²SCAN runs of the wide cell without a guest, in the DFT code, 2 runs (240 atoms): 175 to 356 s each on 16 vCPUs (AMD EPYC, AMD EPYC 9755).", "r²SCAN relaxation and single point of a guest at one site, in the DFT code, 5 runs (240 atoms): 92 to 94 s each on one H100.", "HSE06 single points on r²SCAN's structures, in the DFT code (240 atoms): 455 s on one H100.", "PBEsol search for the perfect crystal's volume, in the DFT code (2 atoms): 4 s on 8 vCPUs (AMD EPYC).", "PBEsol single points on r²SCAN's structures, in the DFT code, 4 runs (240 atoms): 1,054 to 1,706 s each on 16 vCPUs (AMD EPYC 9755, Intel Xeon 6975P-C, Intel Xeon Platinum 8488C)."]}